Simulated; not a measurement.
{"formula": "VWB2", "space_group": "Amm2", "property": "Bader charges", "method": {"name": "r²SCAN, with Bader's analysis of the density", "program": "our DFT code", "known_error": "In our tests on over 100 crystals, our DFT code's and VASP's mean charges of an element differed by 0.01 e in the median, and by about 0.3 e at most, in perchlorates, where our DFT code's match a calculation with all the electrons."}, "notes": ["A Bader charge is not an oxidation state: in a salt it's usually smaller, and in an alloy it also counts how the atoms share the space.", "Our own script averages the atoms' charges, and gives any maximum of the density on a bond between two like atoms of a non-metal or metalloid to those atoms.", "Electrons between the atoms, as in an electride, count as an atom's unless the density has a maximum there.", "The values leave out spin–orbit coupling."], "values": {"mean_charges_e": {"V": 1.17, "W": 0.67, "B": -0.92}, "mean_basin_volumes_Å3": {"V": 8.5, "W": 13.4, "B": 8.4}}, "structure": {"cell": {"a": 3.026, "b": 3.106, "c": 8.222}, "sites": [["V", "2a", 0, 0, 0], ["W", "2b", 0.5, 0, 0.292], ["B", "2a", 0, 0, 0.7026], ["B", "2b", 0.5, 0, 0.5786]], "relaxed_in": "r²SCAN", "starting_structure": "a guess, made by putting other elements into another crystal's structure, and relaxing or resizing it with learned potentials"}, "ground_state": {"method": "r²SCAN", "program": "our DFT code", "energy_above_hull_meV_per_atom": 0, "magnetic_order": "none"}, "run_times": {"this_property": ["Our DFT code, r²SCAN single point with Bader charges (4 atoms, 5,400 k-points): 46 s on 4 vCPUs (AMD EPYC)."]}}